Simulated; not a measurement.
{"material": "amorphous Si₅₉Sr₂₈Al₁₃ oxynitride with 21% N", "family": "silicate, aluminate and oxynitride glasses", "design": {"Al": 13, "Mg": 0, "Sr": 28, "La": 0, "Y": 0, "Sc": 0, "Ta": 0, "Ti": 0, "nitrogen": 21}, "nominal_atomic_percent": {"Si": 23.62, "Sr": 11.21, "Al": 5.21, "O": 47.37, "N": 12.59}, "method": "One small cell of this glass, which a learned potential quenched from the melt. r²SCAN in the DFT code relaxed the atoms without spin, in a cell whose volume the potential had set, and HSE06 was run on the result. A gap lies between a cell's highest filled and lowest empty levels at Γ, so tail and defect states count. The formation energy is from the elements' crystals and O₂ and N₂ molecules, with no correction. The quench is many orders of magnitude faster than any real melt's, and the glass has no hydrogen or pores, so a deposited film may be denser or lighter. This composition may crystallise, unmix or lose nitrogen when it is really melted.", "check_against_measurements": "None of these values has been checked against measurements.", "atoms_in_the_cell": {"Al": 4, "N": 10, "O": 38, "Si": 19, "Sr": 9}, "shows_crystalline_order": false, "formation_energy_ev_per_atom": -2.65, "r2scan_gap_ev": 3.72, "hse06_gap_ev": 4.645, "relaxation": {"converged": true, "steps": 7, "energy_change_ev": -0.112, "largest_force_left_ev_per_angstrom": 0.037}, "structure_from_the_learned_potential": {"cubic_cell_side_angstrom": 10.43, "positions_angstrom": {"Al": [[6.369, 8.227, 0.362], [1.511, 5.288, 0.423], [9.578, 7.165, 10.06], [8.045, 2.31, 7.517]], "N": [[1.037, 4.81, 2.138], [1.47, 9.952, 7.132], [5.399, 6.74, 0.943], [0.674, 7.144, 0.872], [4.924, 4.786, 2.848], [2.3, 8.568, 9.428], [1.435, 7.231, 3.775], [6.414, 1.368, 6.788], [5.468, 4.083, 0.048], [2.712, 9.006, 1.912]], "O": [[3.644, 0.488, 9.56], [4.569, 3.124, 7.785], [0.956, 4.183, 9.565], [3.955, 9.172, 7.38], [7.099, 3.769, 8.068], [5.98, 2.321, 2.148], [5.126, 5.614, 8.602], [3.889, 5.271, 5.395], [10.264, 7.966, 8.602], [9.918, 4.73, 7.402], [9.041, 2.798, 6.107], [8.069, 8.009, 10.272], [6.729, 6.844, 3.295], [3.639, 1.083, 6.274], [0.66, 5.275, 5.404], [4.222, 7.439, 3.467], [1.699, 7.274, 6.789], [9.27, 2.669, 8.97], [6.893, 8.828, 6.555], [6.615, 9.569, 1.453], [1.214, 2.003, 2.076], [0.154, 3.124, 4.252], [9.102, 1.089, 1.822], [5.026, 2.96, 5.063], [9.158, 5.493, 9.696], [5.216, 8.781, 9.574], [3.1, 5.556, 10.231], [1.187, 2.935, 6.716], [7.992, 0.172, 4.948], [0.268, 10.168, 3.354], [9.82, 7.73, 5.516], [8.547, 0.44, 7.569], [8.035, 5.043, 4.763], [0.575, 10.089, 0.655], [3.077, 9.222, 4.858], [7.467, 4.531, 2.153], [9.286, 6.47, 2.811], [2.773, 3.362, 3.732]], "Si": [[7.351, 10.384, 6.452], [0.505, 6.405, 2.522], [5.949, 3.853, 1.723], [4.707, 5.662, 10.268], [2.763, 8.314, 3.427], [5.233, 6.472, 2.605], [2.966, 10.014, 6.339], [1.278, 3.373, 3.064], [7.917, 5.652, 3.307], [1.269, 8.47, 7.978], [5.673, 3.997, 8.732], [9.838, 4.208, 8.955], [10.423, 3.778, 5.957], [4.12, 4.138, 4.277], [0.758, 6.926, 5.373], [0.216, 0.651, 2.043], [1.645, 8.702, 0.65], [4.945, 2.085, 6.469], [3.821, 9.39, 9.056]], "Sr": [[4.929, 7.467, 5.914], [10.351, 0.639, 5.564], [8.368, 9.026, 3.217], [2.554, 4.896, 7.416], [7.786, 2.452, 3.93], [8.43, 0.13, 10.145], [4.58, 0.441, 1.454], [1.591, 1.614, 8.772], [8.346, 6.632, 6.972]]}}, "structure_relaxed_by_dft": {"cubic_cell_side_angstrom": 10.43, "positions_angstrom": {"Al": [[6.366, 8.237, 0.395], [1.49, 5.297, 0.426], [9.56, 7.178, 10.064], [8.045, 2.322, 7.501]], "N": [[1.018, 4.815, 2.138], [1.482, 9.927, 7.14], [5.393, 6.741, 0.942], [0.67, 7.151, 0.872], [4.931, 4.781, 2.85], [2.324, 8.529, 9.418], [1.42, 7.237, 3.775], [6.409, 1.368, 6.774], [5.46, 4.073, 0.053], [2.758, 8.96, 1.896]], "O": [[3.624, 0.469, 9.557], [4.553, 3.123, 7.776], [0.941, 4.204, 9.557], [3.989, 9.153, 7.377], [7.08, 3.77, 8.082], [6.012, 2.313, 2.125], [5.089, 5.601, 8.618], [3.884, 5.288, 5.387], [10.263, 7.95, 8.594], [9.923, 4.753, 7.386], [9.033, 2.81, 6.093], [8.08, 8.052, 10.326], [6.731, 6.862, 3.278], [3.629, 1.056, 6.266], [0.667, 5.259, 5.376], [4.232, 7.425, 3.491], [1.686, 7.248, 6.781], [9.268, 2.699, 8.948], [6.907, 8.835, 6.536], [6.582, 9.581, 1.482], [1.211, 2.012, 2.078], [0.143, 3.11, 4.246], [9.13, 1.029, 1.814], [4.981, 2.954, 5.058], [9.134, 5.514, 9.682], [5.241, 8.798, 9.588], [3.093, 5.557, 10.281], [1.187, 2.928, 6.713], [8.037, 0.192, 4.951], [0.33, 10.177, 3.365], [9.813, 7.71, 5.513], [8.537, 0.467, 7.576], [8.001, 5.075, 4.762], [0.648, 10.101, 0.649], [3.099, 9.201, 4.86], [7.465, 4.537, 2.159], [9.283, 6.473, 2.815], [2.76, 3.384, 3.728]], "Si": [[7.374, 10.391, 6.444], [0.497, 6.407, 2.522], [5.961, 3.848, 1.727], [4.695, 5.646, 10.289], [2.766, 8.286, 3.422], [5.233, 6.47, 2.606], [2.979, 9.983, 6.352], [1.263, 3.374, 3.065], [7.91, 5.665, 3.304], [1.274, 8.436, 7.979], [5.652, 3.991, 8.728], [9.824, 4.241, 8.939], [10.416, 3.774, 5.959], [4.107, 4.146, 4.277], [0.746, 6.903, 5.371], [0.246, 0.635, 2.043], [1.674, 8.688, 0.643], [4.932, 2.073, 6.461], [3.843, 9.382, 9.055]], "Sr": [[4.967, 7.456, 5.9], [10.393, 0.673, 5.556], [8.419, 9.051, 3.215], [2.533, 4.886, 7.39], [7.838, 2.469, 3.89], [8.308, 0.197, 10.178], [4.561, 0.453, 1.476], [1.53, 1.574, 8.818], [8.353, 6.657, 6.982]]}}, "run_times": ["a learned potential's quench at 7 K/ps in LAMMPS, 4 melts to a run, 4 runs (400 to 402 atoms): 3,430 to 4,405 s each on 4 vCPUs (AMD EPYC).", "a learned potential's quench of 6 small cells in LAMMPS (80 atoms): 447 s on 4 vCPUs (AMD EPYC).", "r²SCAN relaxation, 6 runs (80 atoms): 27 to 94 s each on 16 vCPUs (AMD EPYC, Intel Xeon).", "r²SCAN single point, 6 runs (80 atoms): 9 to 18 s each on 16 vCPUs (AMD EPYC, Intel Xeon).", "HSE06 single point, 6 runs (80 atoms): 18 to 21 s each on 16 vCPUs (AMD EPYC, Intel Xeon)."]}